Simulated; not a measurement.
{"material": "amorphous Si₆₃Ta₂₆Al₁₁ oxynitride with 39% N", "family": "silicate, aluminate and oxynitride glasses", "design": {"Al": 11, "Mg": 0, "Sr": 0, "La": 0, "Y": 0, "Sc": 0, "Ta": 26, "Ti": 0, "nitrogen": 39}, "nominal_atomic_percent": {"Si": 23.02, "Ta": 9.5, "Al": 4.02, "O": 38.71, "N": 24.75}, "method": "One small cell of this glass, which a learned potential quenched from the melt. r²SCAN in the DFT code relaxed the atoms without spin, in a cell whose volume the potential had set, and HSE06 was run on the result. A gap lies between a cell's highest filled and lowest empty levels at Γ, so tail and defect states count. The formation energy is from the elements' crystals and O₂ and N₂ molecules, with no correction. The quench is many orders of magnitude faster than any real melt's, and the glass has no hydrogen or pores, so a deposited film may be denser or lighter. This composition may crystallise, unmix or lose nitrogen when it is really melted.", "check_against_measurements": "None of these values has been checked against measurements.", "atoms_in_the_cell": {"Al": 3, "N": 20, "O": 30, "Si": 19, "Ta": 7}, "shows_crystalline_order": false, "formation_energy_ev_per_atom": -2.083, "r2scan_gap_ev": 2.601, "hse06_gap_ev": 3.52, "relaxation": {"converged": true, "steps": 9, "energy_change_ev": -0.349, "largest_force_left_ev_per_angstrom": 0.056}, "structure_from_the_learned_potential": {"cubic_cell_side_angstrom": 10.219, "positions_angstrom": {"Al": [[1.817, 8.168, 7.925], [4.314, 2.23, 6.025], [0.494, 1.108, 0.163]], "N": [[9.661, 1.169, 3.527], [1.618, 6.013, 4.539], [10.023, 2.54, 1.053], [5.529, 1.81, 2.735], [4.133, 6.335, 1.906], [6.804, 5.327, 3.045], [4.389, 3.675, 4.767], [9.515, 6.215, 3.62], [8.374, 5.437, 7.585], [4.633, 6.491, 4.985], [1.63, 7.6, 2.157], [0.044, 8.778, 4.063], [9.41, 0.527, 9.132], [9.809, 3.937, 5.451], [2.097, 0.361, 4.218], [1.29, 2.006, 8.854], [0.818, 10.116, 1.537], [8.487, 8.036, 6.604], [4.377, 8.702, 3.08], [1.828, 4.472, 0.517]], "O": [[9.106, 7.346, 9.31], [8.971, 2.632, 7.389], [4.743, 0.762, 5.153], [1.19, 8.657, 9.489], [9.258, 5.031, 1.313], [6.723, 3.809, 9.08], [2.102, 9.514, 6.839], [6.806, 1.157, 9.001], [3.353, 7.288, 8.089], [0.525, 4.453, 8.049], [7.981, 0.445, 5.546], [5.054, 2.532, 7.533], [5.562, 5.702, 7.612], [3.215, 8.769, 0.699], [6.785, 6.389, 9.678], [3.12, 4.812, 7.272], [4.778, 2.25, 10.107], [8.07, 2.898, 3.088], [7.975, 7.264, 1.588], [2.621, 1.964, 6.359], [3.253, 1.255, 1.848], [6.99, 8.166, 4.073], [3.921, 5.041, 9.593], [4.226, 3.821, 1.781], [7.019, 2.966, 5.248], [7.301, 9.055, 10.008], [0.237, 1.046, 6.342], [0.788, 4.002, 3.026], [0.603, 7.017, 7.39], [7.986, 0.878, 1.2]], "Si": [[7.902, 0.343, 9.851], [0.673, 10.218, 3.264], [0.272, 4.934, 4.261], [6.906, 5.301, 8.47], [0.705, 7.272, 3.578], [1.849, 0.596, 5.94], [8.905, 1.863, 2.116], [9.244, 7.02, 7.704], [5.858, 2.432, 8.888], [8.351, 5.884, 2.402], [0.377, 4.058, 1.44], [4.078, 5.899, 8.174], [10.076, 1.473, 7.939], [4.479, 2.227, 1.463], [7.797, 7.544, 10.208], [9.425, 4.21, 7.101], [3.471, 5.039, 1.01], [1.553, 8.783, 0.81], [3.361, 7.82, 2.003]], "Ta": [[4.019, 0.365, 3.482], [2.014, 3.777, 8.839], [8.767, 2.14, 5.033], [3.335, 5.226, 5.289], [5.567, 6.981, 3.465], [8.444, 8.896, 5.035], [6.092, 3.477, 3.667]]}}, "structure_relaxed_by_dft": {"cubic_cell_side_angstrom": 10.219, "positions_angstrom": {"Al": [[1.877, 8.179, 7.96], [4.289, 2.248, 6.029], [0.466, 1.093, 0.185]], "N": [[9.599, 1.118, 3.527], [1.638, 5.981, 4.545], [9.967, 2.508, 1.069], [5.523, 1.892, 2.751], [4.126, 6.337, 1.856], [6.782, 5.333, 2.972], [4.321, 3.663, 4.749], [9.529, 6.167, 3.595], [8.458, 5.452, 7.622], [4.666, 6.505, 4.978], [1.63, 7.592, 2.158], [0.016, 8.752, 4.069], [9.379, 0.525, 9.161], [9.811, 3.904, 5.42], [2.08, 0.352, 4.232], [1.25, 2.022, 8.886], [0.797, 10.107, 1.547], [8.562, 8.066, 6.578], [4.381, 8.682, 3.103], [1.797, 4.424, 0.466]], "O": [[9.12, 7.432, 9.277], [8.99, 2.664, 7.44], [4.699, 0.787, 5.132], [1.197, 8.698, 9.491], [9.251, 5.005, 1.284], [6.746, 3.799, 9.08], [2.148, 9.513, 6.863], [6.777, 1.155, 8.975], [3.413, 7.306, 8.172], [0.654, 4.427, 7.916], [7.948, 0.506, 5.623], [4.989, 2.581, 7.558], [5.618, 5.71, 7.643], [3.21, 8.794, 0.719], [6.843, 6.367, 9.711], [3.177, 4.873, 7.219], [4.758, 2.268, 10.104], [8.055, 2.887, 3.132], [8.05, 7.29, 1.575], [2.608, 1.962, 6.4], [3.285, 1.214, 1.85], [7.005, 8.095, 4.088], [3.885, 5.001, 9.563], [4.123, 3.815, 1.78], [6.971, 3.001, 5.259], [7.251, 9.054, 10.024], [0.241, 1.001, 6.379], [0.818, 3.979, 2.988], [0.663, 7.032, 7.392], [7.902, 0.884, 1.212]], "Si": [[7.848, 0.341, 9.864], [0.652, 10.187, 3.274], [0.294, 4.898, 4.226], [6.964, 5.295, 8.491], [0.699, 7.245, 3.577], [1.858, 0.583, 5.974], [8.853, 1.834, 2.126], [9.311, 7.054, 7.702], [5.843, 2.45, 8.888], [8.357, 5.875, 2.365], [0.352, 4.015, 1.419], [4.116, 5.908, 8.179], [10.047, 1.457, 7.952], [4.467, 2.244, 1.473], [7.823, 7.563, 10.205], [9.469, 4.208, 7.068], [3.437, 5.045, 0.983], [1.552, 8.786, 0.816], [3.364, 7.822, 2.002]], "Ta": [[3.98, 0.347, 3.492], [2.072, 3.717, 8.804], [8.719, 2.139, 4.999], [3.364, 5.252, 5.266], [5.603, 7.001, 3.448], [8.449, 8.96, 5.04], [6.045, 3.523, 3.684]]}}, "run_times": ["a learned potential's quench at 7 K/ps in LAMMPS, 4 melts to a run, 4 runs (397 to 402 atoms): 3,692 to 4,019 s each on 4 vCPUs (AMD EPYC).", "a learned potential's quench of 6 small cells in LAMMPS (82 atoms): 225 s on 4 vCPUs (AMD EPYC).", "r²SCAN relaxation, 6 runs (77 to 82 atoms): 32 to 87 s each on 16 vCPUs (Intel Xeon).", "r²SCAN single point, 6 runs (77 to 82 atoms): 9 to 14 s each on 16 vCPUs (Intel Xeon).", "HSE06 single point, 6 runs (77 to 82 atoms): 16 to 30 s each on 16 vCPUs (AMD EPYC, Intel Xeon)."]}